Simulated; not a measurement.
{"material": "C2/c Nb₂O₅(100) on R-3m GeSb₂Te₄(0001)", "family": "junctions of semiconductors and insulators", "design": {"substrate": "GeSb2Te4", "film": "Nb2O5", "fit": 1}, "method": "One abrupt interface between two stoichiometric slabs in vacuum, at 0 K, with the film strained to the substrate. Indices are on the axes of each space group's standard setting. Each crystal was relaxed beforehand in r²SCAN+rVV10 in VASP. The learned potential PET-MAD ranked its faces and endings, and with D3 chose the arrangement, and but for magnetic metals and some other magnets set the film's thinning and inner displacements and each slab's far face, which DFT holds as they are. r²SCAN+rVV10 in our DFT code (PAW, 480 eV, dipole correction) relaxed up to 6 Å on each side of the interface, and the same atoms of each slab alone, for up to three pairs of endings. The values are those of the pair with the highest work of separation less the cost of its two cuts, which is the potential's less what the bare slabs gain in DFT. Band edges are those of the unstrained bulk crystals in HSE06, plus any spin–orbit shift, lined up by the atoms' potentials in each slab's middle, and followed to the interface along any field there. The spin–orbit shifts of GeSb₂Te₄ are HSE06's own, on that build. They're how far the whole zone's edges move, against the mean potential, when the coupling is turned on. The spin–orbit shifts of Nb₂O₅ are from r²SCAN in VASP.", "check_against_measurements": {"summary": "The valence offsets were compared with published measurements on 103 pairs, whatever face was measured, and the conduction offsets on 40, many of them derived from measured gaps. They were 0.91 and 0.93 eV off (root mean square). Half of the valence offsets were within 0.38 eV, but 19 missed by over 1 eV, and the worst by 3.9 eV. Sorted afterwards, those with a face that is said to be made neutral by a partly filled plane, or with a warning of a field, did no better than predicting no change, and those with a gap of over 6 eV were about 1.2 eV off. The work and the dipole are unchecked. About a fifth of the library was added after this comparison: most of its magnets, ordered alloys and semimetals, every crystal of over 24 atoms, and those with Pr, Nd or a noble gas.", "properties": {"valence offset": {"bar": "missed, with a mean error in a change of 0.92 eV, against a bar of 0.35 and 1.76 for predicting no change", "least_change_taken_as_resolved": "0.95 eV"}, "conduction offset": {"bar": "missed, with a mean error in a change of 0.70 eV, against a bar of 0.35 and 1.42 for predicting no change", "least_change_taken_as_resolved": "0.95 eV"}}}, "known_limit": "Our DFT code often warns that a k-mesh, which is shifted off Γ, lacks the crystal's symmetry. For 107 bulk crystals with that warning, the HSE06 gaps were within 0.1 eV of VASP's. Its effect on the slabs is untested.", "warnings": ["GeSb₂Te₄ is a small ordered cell, which stands for a crystal whose mixed atoms are usually disordered. Its gap and band edges may differ from a random one's by a few tenths of an eV.", "Nothing tests how far the two crystals would react in time, or whether this interface could be grown. Other faces, endings or oxygen contents can give very different values."], "caution": "Some of these results are doubtful; see the notes after them.", "substrate": {"formula": "GeSb2Te4", "space_group": "R-3m", "lattice_lengths_A": [4.26, 4.26, 41.25], "face": "(0001)", "cells_in_the_ending": 1, "outer_planes_before_relaxing": "Te, Sb at 1.7 Å", "on_the_relaxed_bare_face": "each element's outermost atom lies at a depth of 0.0 Å for Te, 1.7 Å for Sb and 5.4 Å for Ge", "hse06_gap_eV": 0.12, "r2scan_rvv10_gap_without_spin_orbit_coupling_eV": 0.31, "spin_orbit_coupling_included": true, "bare_ionisation_energy_eV": 4.57, "bare_electron_affinity_eV": 4.44}, "film": {"formula": "Nb2O5", "space_group": "C2/c", "lattice_lengths_A": [12.77, 4.868, 5.545], "face": "(100)", "cells_in_the_ending": 1, "outer_planes_before_relaxing": "O₂, Nb₂ at 0.8 Å, O₂ at 1.2 Å, O₂ at 2.5 Å", "on_the_relaxed_bare_face": "each element's outermost atom lies at a depth of 0.0 Å for O and 0.8 Å for Nb", "note": "The lattice lengths are the unstrained crystal's, and the bare levels the strained film's.", "hse06_gap_eV": 4.1, "r2scan_rvv10_gap_without_spin_orbit_coupling_eV": 3.09, "spin_orbit_coupling_included": true, "bare_ionisation_energy_eV": 8.71, "bare_electron_affinity_eV": 4.61}, "fit": "4 cells of Nb₂O₅(100) on 7 of GeSb₂Te₄(0001), with [02-1] along [41-50], in 110.0 Å² and 266 atoms; the film is strained by +1.6% and +0.2% in the plane and −0.7% along its normal", "values": {"valence_offset_eV": -3.85, "conduction_offset_eV": 0.12, "work_of_separation_J_per_m2": 0.3, "shortest_distance_across_A": 3.12, "interface_dipole_eV": 0.29, "alignment": "between types I and II, as the two conduction edges are nearly level"}, "standard_errors": {"valence_offset_eV": 0.2, "conduction_offset_eV": 0.2, "interface_dipole_eV": 0.2}, "definitions": {"valence_offset_eV": "The film's valence edge less the substrate's.", "conduction_offset_eV": "The film's conduction edge less the substrate's.", "work_of_separation_J_per_m2": "The energy to part the interface into two relaxed slabs, with the film still strained.", "shortest_distance_across_A": "The shortest distance between an atom of the substrate and one of the film.", "interface_dipole_eV": "How far joining raises the film's levels against the substrate's, from where a common vacuum level puts them.", "standard_errors": "Rough allowances for tied endings, a field in a slab, charge in r²SCAN's bands or a semimetal's gap on the k-mesh. They aren't statistical, and leave out the method's own error."}, "search": ["the learned potential PET-MAD, with D3's dispersion, relaxed 32 placings, and has a work of separation of 0.33 J/m² for this one", "GeSb₂Te₄ ends, before relaxing and in one cell of its face, in Te, Sb at 1.7 Å", "Nb₂O₅ ends, before relaxing and in one cell of its face, in O₂, Nb₂ at 0.8 Å, O₂ at 1.2 Å, O₂ at 2.5 Å"], "other_endings": [], "bonding": "shortest distance across 3.12 Å (O–Te, the film's atom first); contacts within 1.17 times their covalent radii and 0.7 Å of both atoms' shortest: none", "structure": {"cell_A": [[-2.13, 11.067, 0.0], [-8.52, -7.378, 0.0], [0.0, 0.0, 60.48]], "symbols": "Te Sb Te Ge Te Sb Te Te Sb Te Ge Te Sb Te Te Sb Te Ge Te Sb Te Te Sb Te Ge Te Sb Te Te Sb Te Ge Te Sb Te Te Sb Te Ge Te Sb Te Te Sb Te Ge Te Sb Te Te Sb Te Ge Te Sb Te Te Sb Te Ge Te Sb Te Te Sb Te Ge Te Sb Te Te Sb Te Ge Te Sb Te Te Sb Te Ge Te Sb Te Te Sb Te Ge Te Sb Te Te Sb Te Ge Te Sb Te O O Nb Nb O O O O O O Nb Nb O O O O Nb Nb O O O O O O Nb Nb O O O O Nb Nb O O O O O O Nb Nb O O O O Nb Nb O O O O O O Nb Nb O O O O Nb Nb O O O O O O Nb Nb O O O O Nb Nb O O O O O O Nb Nb O O O O Nb Nb O O O O O O Nb Nb O O O O Nb Nb O O O O O O Nb Nb O O O O Nb Nb O O O O O O Nb Nb O O O O Nb Nb O O O O O O Nb Nb O O O O Nb Nb O O O O O O Nb Nb O O O O Nb Nb O O O O O O Nb Nb O O", "substrate_atoms": 98, "positions_from_the_learned_potential_A": [[-6.39, -1.23, 7.89], [-4.25, -2.46, 9.59], [-6.39, -3.69, 11.6], [-6.39, -1.23, 13.26], [-4.26, -2.46, 14.95], [-4.26, -0.0, 16.95], [-6.39, -1.23, 18.65], [-4.26, -2.46, 21.61], [-6.39, -3.69, 23.31], [-6.39, -1.23, 25.32], [-4.26, -2.46, 27.01], [-4.27, 0.02, 28.63], [-6.44, -1.23, 30.71], [-4.26, -2.52, 32.39], [-8.52, 2.46, 7.89], [-6.38, 1.23, 9.59], [-8.52, 0.0, 11.6], [-8.52, 2.46, 13.26], [-6.39, 1.23, 14.95], [-6.39, 3.69, 16.95], [-8.52, 2.46, 18.65], [-6.39, 1.23, 21.61], [-8.52, 0.0, 23.31], [-8.52, 2.46, 25.32], [-6.39, 1.23, 27.01], [-6.37, 3.68, 28.62], [-8.55, 2.48, 30.64], [-6.38, 1.27, 32.35], [-4.26, 2.46, 7.89], [-2.12, 1.23, 9.59], [-4.26, 0.0, 11.6], [-4.26, 2.46, 13.26], [-2.13, 1.23, 14.95], [-2.13, 3.69, 16.95], [-4.26, 2.46, 18.65], [-2.13, 1.23, 21.61], [-4.26, 0.0, 23.31], [-4.26, 2.46, 25.32], [-2.13, 1.23, 27.01], [-2.11, 3.7, 28.62], [-4.27, 2.42, 30.68], [-2.15, 1.22, 32.42], [-6.39, 6.15, 7.89], [-4.25, 4.92, 9.59], [-6.39, 3.69, 11.6], [-6.39, 6.15, 13.26], [-4.26, 4.92, 14.95], [-4.26, 7.38, 16.95], [-6.39, 6.15, 18.65], [-4.26, 4.92, 21.61], [-6.39, 3.69, 23.31], [-6.39, 6.15, 25.32], [-4.26, 4.92, 27.01], [-4.26, 7.39, 28.65], [-6.41, 6.15, 30.68], [-4.22, 4.96, 32.3], [-8.52, -4.92, 7.89], [-8.51, 4.92, 9.59], [-8.52, -7.38, 11.6], [-8.52, -4.92, 13.26], [-8.52, 4.92, 14.95], [-6.39, -3.69, 16.95], [-8.52, -4.92, 18.65], [-8.52, 4.92, 21.61], [-10.65, 3.69, 23.31], [-8.52, -4.92, 25.32], [-8.52, 4.92, 27.01], [-6.4, -3.68, 28.64], [-8.56, -4.93, 30.73], [-8.55, 4.88, 32.35], [-2.13, 6.15, 7.89], [-8.51, -2.46, 9.59], [-2.13, 3.69, 11.6], [-2.13, 6.15, 13.26], [-8.52, -2.46, 14.95], [-8.52, -0.0, 16.95], [-2.13, 6.15, 18.65], [-8.52, -2.46, 21.61], [-2.13, 3.69, 23.31], [-2.13, 6.15, 25.32], [-8.52, -2.46, 27.01], [-8.48, -0.01, 28.62], [-2.13, 6.14, 30.63], [-8.55, -2.43, 32.41], [-2.13, -1.23, 7.89], [-2.12, 8.61, 9.59], [-4.26, 7.38, 11.6], [-2.13, -1.23, 13.26], [-2.13, 8.61, 14.95], [-0.0, -0.0, 16.95], [-2.13, -1.23, 18.65], [-2.13, 8.61, 21.61], [-4.26, 7.38, 23.31], [-2.13, -1.23, 25.32], [-2.13, 8.61, 27.01], [-0.0, 0.01, 28.66], [-2.15, -1.27, 30.71], [-2.14, 8.6, 32.31], [-5.06, 4.5, 52.59], [-3.92, -0.8, 52.59], [-3.85, 3.05, 51.81], [-2.07, -0.42, 51.81], [-2.98, 1.4, 51.82], [-5.69, 2.19, 51.82], [-2.34, -0.92, 50.01], [-3.75, 3.61, 50.02], [-3.6, 1.26, 48.68], [-6.09, 2.69, 48.68], [-2.55, -0.13, 48.27], [-4.4, 3.13, 48.28], [-6.33, 0.27, 47.49], [-2.3, 3.31, 47.48], [-2.07, 0.65, 46.39], [-4.51, 2.21, 46.4], [-5.85, 1.06, 45.6], [-2.41, 2.4, 45.59], [-4.8, -0.34, 45.21], [-0.71, 2.81, 45.21], [-3.11, 1.91, 43.88], [-6.1, 1.85, 43.88], [-4.39, 4.11, 42.55], [-3.16, -0.89, 42.55], [-3.35, 2.71, 42.16], [-1.47, -0.47, 42.16], [-1.8, 1.28, 41.36], [-4.69, 1.56, 41.36], [-2.86, 3.51, 40.25], [-3.71, 9.67, 40.26], [-1.32, 2.06, 39.48], [-4.78, 0.64, 39.49], [-5.59, 2.5, 39.06], [-3.1, 1.08, 39.06], [-5.43, 0.13, 37.74], [-1.53, 2.85, 37.71], [-0.94, 0.55, 35.98], [-3.56, 1.64, 35.97], [-5.38, 0.71, 35.97], [-1.83, 2.34, 35.94], [-4.1, -0.68, 35.14], [-5.3, 4.49, 35.21], [-6.66, -0.11, 52.59], [-7.65, 5.65, 52.59], [-5.44, -1.56, 51.81], [-5.8, 6.03, 51.81], [-4.57, -3.22, 51.82], [-7.28, -2.42, 51.82], [-6.07, 5.54, 50.01], [-5.35, -1.0, 50.02], [-5.2, -3.35, 48.68], [-7.69, -1.92, 48.68], [-6.28, 6.32, 48.27], [-6.0, -1.48, 48.28], [-7.93, -4.35, 47.49], [-3.9, -1.3, 47.48], [-5.8, 7.1, 46.39], [-6.1, -2.4, 46.4], [-7.44, -3.55, 45.6], [-4.0, -2.21, 45.59], [-6.4, -4.96, 45.21], [-2.3, -1.8, 45.21], [-4.71, -2.7, 43.88], [-7.69, -2.76, 43.88], [-5.99, -0.5, 42.55], [-6.89, 5.57, 42.55], [-4.94, -1.9, 42.16], [-5.19, 5.98, 42.16], [-5.53, 7.73, 41.36], [-6.29, -3.06, 41.36], [-4.45, -1.11, 40.26], [-5.29, 5.06, 40.26], [-5.05, 8.51, 39.48], [-6.38, -3.97, 39.5], [-7.19, -2.11, 39.06], [-4.7, -3.53, 39.06], [-7.06, -4.5, 37.76], [-3.11, -1.8, 37.7], [-4.68, 6.98, 35.82], [-5.16, -2.95, 35.96], [-6.97, -3.89, 36.0], [-3.43, -2.27, 35.91], [-7.79, 5.78, 35.23], [-6.88, -0.12, 35.19], [-3.47, 9.11, 52.59], [-2.32, 3.81, 52.59], [-2.25, 7.66, 51.81], [-8.99, -3.19, 51.81], [-1.38, 6.01, 51.82], [-4.09, 6.8, 51.82], [-0.74, 3.7, 50.01], [-2.16, 8.22, 50.02], [-2.01, 5.87, 48.68], [-4.49, 7.3, 48.68], [-0.95, 4.48, 48.27], [-2.81, 7.74, 48.28], [-4.73, 4.88, 47.49], [-9.22, 0.54, 47.48], [-8.99, -2.12, 46.39], [-2.91, 6.82, 46.4], [-4.25, 5.67, 45.6], [-9.33, -0.37, 45.59], [-3.21, 4.27, 45.21], [-7.63, 0.04, 45.21], [-1.51, 6.52, 43.88], [-4.5, 6.46, 43.88], [-2.8, 8.72, 42.55], [-1.57, 3.73, 42.55], [-1.75, 7.32, 42.16], [-8.39, -3.24, 42.16], [-8.72, -1.49, 41.36], [-3.09, 6.17, 41.36], [-9.78, 0.74, 40.26], [-8.5, -4.16, 40.26], [-8.23, -0.72, 39.5], [-3.19, 5.26, 39.48], [-3.99, 7.12, 39.07], [-1.5, 5.69, 39.07], [-3.83, 4.8, 37.71], [-8.46, 0.1, 37.76], [-7.89, -2.26, 36.05], [-1.95, 6.23, 35.92], [-3.75, 5.34, 35.92], [-8.74, -0.42, 35.99], [-2.52, 3.9, 35.12], [-3.65, 9.21, 35.14], [-8.26, -4.72, 52.59], [-9.25, 1.04, 52.59], [-9.17, 4.89, 51.81], [-7.39, 1.42, 51.81], [-8.3, 3.24, 51.82], [-0.36, 0.35, 51.82], [-7.67, 0.93, 50.01], [-6.95, -5.61, 50.02], [-8.93, 3.1, 48.68], [-0.77, 0.84, 48.68], [-7.88, 1.71, 48.27], [-7.6, -6.09, 48.28], [-3.14, 9.49, 47.49], [-7.62, 5.15, 47.48], [-7.4, 2.49, 46.39], [-9.83, 4.06, 46.4], [-2.65, 10.28, 45.6], [-7.73, 4.24, 45.59], [-10.13, 1.5, 45.21], [-6.03, 4.65, 45.21], [-8.43, 3.76, 43.88], [-0.77, 0.01, 43.88], [-7.59, -5.11, 42.55], [-8.49, 0.96, 42.55], [-8.67, 4.55, 42.16], [-6.79, 1.37, 42.16], [-7.12, 3.12, 41.36], [-10.01, 3.4, 41.36], [-8.17, 5.35, 40.27], [-6.89, 0.45, 40.27], [-6.64, 3.89, 39.5], [-10.11, 2.48, 39.49], [-0.27, 0.66, 39.07], [-8.43, 2.93, 39.07], [-2.25, 9.37, 37.74], [-6.86, 4.7, 37.76], [-6.31, 2.32, 35.99], [-8.88, 3.5, 35.91], [-2.16, 9.96, 35.98], [-7.14, 4.2, 35.99], [-9.41, 1.14, 35.2], [-8.44, -4.65, 35.13]], "relaxed_positions_A": [[-6.39, -1.23, 7.89], [-4.25, -2.46, 9.59], [-6.39, -3.69, 11.6], [-6.39, -1.23, 13.26], [-4.26, -2.46, 14.95], [-4.26, 0.0, 16.95], [-6.39, -1.23, 18.65], [-4.26, -2.46, 21.61], [-6.39, -3.69, 23.31], [-6.39, -1.23, 25.32], [-4.26, -2.46, 27.01], [-4.26, 0.02, 28.68], [-6.43, -1.21, 30.74], [-4.25, -2.53, 32.42], [-8.52, 2.46, 7.89], [-6.38, 1.23, 9.59], [-8.52, 0.0, 11.6], [-8.52, 2.46, 13.26], [-6.39, 1.23, 14.95], [-6.39, 3.69, 16.95], [-8.52, 2.46, 18.65], [-6.39, 1.23, 21.61], [-8.52, 0.0, 23.31], [-8.52, 2.46, 25.32], [-6.39, 1.23, 27.01], [-6.37, 3.69, 28.66], [-8.55, 2.49, 30.64], [-6.36, 1.29, 32.39], [-4.26, 2.46, 7.89], [-2.12, 1.23, 9.59], [-4.26, 0.0, 11.6], [-4.26, 2.46, 13.26], [-2.13, 1.23, 14.95], [-2.13, 3.69, 16.95], [-4.26, 2.46, 18.65], [-2.13, 1.23, 21.61], [-4.26, 0.0, 23.31], [-4.26, 2.46, 25.32], [-2.13, 1.23, 27.01], [-2.11, 3.69, 28.67], [-4.26, 2.44, 30.7], [-2.13, 1.24, 32.45], [-6.39, 6.15, 7.89], [-4.25, 4.92, 9.59], [-6.39, 3.69, 11.6], [-6.39, 6.15, 13.26], [-4.26, 4.92, 14.95], [-4.26, 7.38, 16.95], [-6.39, 6.15, 18.65], [-4.26, 4.92, 21.61], [-6.39, 3.69, 23.31], [-6.39, 6.15, 25.32], [-4.26, 4.92, 27.01], [-4.26, 7.39, 28.7], [-6.4, 6.14, 30.71], [-4.21, 4.99, 32.34], [-8.52, -4.92, 7.89], [-8.51, 4.92, 9.59], [-8.52, -7.38, 11.6], [-8.52, -4.92, 13.26], [-8.52, 4.92, 14.95], [-6.39, -3.69, 16.95], [-8.52, -4.92, 18.65], [-8.52, 4.92, 21.61], [-10.65, 3.69, 23.31], [-8.52, -4.92, 25.32], [-8.52, 4.92, 27.01], [-6.4, -3.68, 28.7], [-8.55, -4.91, 30.74], [-8.54, 4.87, 32.37], [-2.13, 6.15, 7.89], [-8.51, -2.46, 9.59], [-2.13, 3.69, 11.6], [-2.13, 6.15, 13.26], [-8.52, -2.46, 14.95], [-8.52, 0.0, 16.95], [-2.13, 6.15, 18.65], [-8.52, -2.46, 21.61], [-2.13, 3.69, 23.31], [-2.13, 6.15, 25.32], [-8.52, -2.46, 27.01], [-8.47, -0.02, 28.66], [-2.13, 6.15, 30.63], [-8.53, -2.41, 32.43], [-2.13, -1.23, 7.89], [-2.12, 8.61, 9.59], [-4.26, 7.38, 11.6], [-2.13, -1.23, 13.26], [-2.13, 8.61, 14.95], [0.0, 0.0, 16.95], [-2.13, -1.23, 18.65], [-2.13, 8.61, 21.61], [-4.26, 7.38, 23.31], [-2.13, -1.23, 25.32], [-2.13, 8.61, 27.01], [-0.0, 0.01, 28.71], [-2.14, -1.26, 30.73], [-2.12, 8.61, 32.32], [-5.08, 4.48, 52.58], [-3.94, -0.82, 52.58], [-3.86, 3.03, 51.8], [-2.08, -0.44, 51.8], [-2.99, 1.38, 51.81], [-5.7, 2.17, 51.81], [-2.35, -0.94, 50.0], [-3.77, 3.59, 50.01], [-3.62, 1.24, 48.67], [-6.11, 2.67, 48.67], [-2.57, -0.15, 48.26], [-4.42, 3.11, 48.27], [-6.34, 0.25, 47.48], [-2.31, 3.29, 47.47], [-2.08, 0.63, 46.38], [-4.52, 2.19, 46.39], [-5.86, 1.04, 45.59], [-2.42, 2.38, 45.58], [-4.82, -0.36, 45.2], [-0.72, 2.79, 45.2], [-3.12, 1.89, 43.87], [-6.11, 1.83, 43.87], [-4.41, 4.09, 42.54], [-3.18, -0.9, 42.54], [-3.36, 2.69, 42.15], [-1.48, -0.49, 42.15], [-1.81, 1.26, 41.35], [-4.7, 1.54, 41.35], [-2.88, 3.49, 40.25], [-3.72, 9.66, 40.26], [-1.34, 2.05, 39.45], [-4.82, 0.62, 39.46], [-5.61, 2.49, 39.06], [-3.12, 1.06, 39.06], [-5.47, 0.11, 37.74], [-1.56, 2.82, 37.71], [-0.98, 0.53, 35.98], [-3.62, 1.63, 36.01], [-5.44, 0.7, 35.95], [-1.89, 2.32, 35.91], [-4.13, -0.68, 35.16], [-5.34, 4.45, 35.22], [-6.67, -0.13, 52.58], [-7.66, 5.64, 52.58], [-5.46, -1.58, 51.8], [-5.81, 6.01, 51.8], [-4.59, -3.23, 51.81], [-7.3, -2.44, 51.81], [-6.08, 5.52, 50.0], [-5.37, -1.02, 50.01], [-5.21, -3.37, 48.67], [-7.7, -1.94, 48.67], [-6.29, 6.3, 48.26], [-6.01, -1.5, 48.27], [-7.94, -4.36, 47.48], [-3.91, -1.32, 47.47], [-5.81, 7.08, 46.38], [-6.12, -2.42, 46.39], [-7.46, -3.57, 45.59], [-4.02, -2.23, 45.58], [-6.41, -4.98, 45.2], [-2.32, -1.82, 45.2], [-4.72, -2.72, 43.87], [-7.71, -2.78, 43.87], [-6.0, -0.52, 42.54], [-6.91, 5.55, 42.54], [-4.96, -1.92, 42.15], [-5.21, 5.96, 42.15], [-5.54, 7.72, 41.35], [-6.3, -3.08, 41.35], [-4.47, -1.13, 40.26], [-5.31, 5.04, 40.26], [-5.07, 8.51, 39.44], [-6.42, -4.0, 39.47], [-7.2, -2.12, 39.07], [-4.72, -3.55, 39.06], [-7.09, -4.53, 37.77], [-3.14, -1.82, 37.7], [-4.74, 6.95, 35.85], [-5.22, -2.94, 35.98], [-7.03, -3.89, 36.0], [-3.48, -2.28, 35.88], [-7.82, 5.78, 35.26], [-6.93, -0.17, 35.21], [-3.48, 9.1, 52.58], [-2.34, 3.79, 52.58], [-2.26, 7.64, 51.8], [-9.0, -3.21, 51.8], [-1.39, 5.99, 51.81], [-4.1, 6.78, 51.81], [-0.76, 3.68, 50.0], [-2.17, 8.2, 50.01], [-2.02, 5.85, 48.67], [-4.51, 7.28, 48.67], [-0.97, 4.46, 48.26], [-2.82, 7.72, 48.27], [-4.75, 4.86, 47.48], [-9.23, 0.52, 47.47], [-9.01, -2.14, 46.38], [-2.92, 6.8, 46.39], [-4.26, 5.65, 45.59], [-9.34, -0.39, 45.58], [-3.22, 4.25, 45.2], [-7.64, 0.02, 45.2], [-1.53, 6.5, 43.87], [-4.51, 6.45, 43.87], [-2.81, 8.7, 42.54], [-1.58, 3.71, 42.54], [-1.76, 7.3, 42.15], [-8.4, -3.26, 42.15], [-8.74, -1.51, 41.35], [-3.11, 6.15, 41.35], [-9.79, 0.72, 40.27], [-8.51, -4.17, 40.26], [-8.26, -0.73, 39.48], [-3.22, 5.23, 39.45], [-4.01, 7.1, 39.07], [-1.52, 5.67, 39.07], [-3.86, 4.78, 37.71], [-8.5, 0.09, 37.77], [-7.95, -2.28, 36.13], [-2.01, 6.22, 35.95], [-3.81, 5.32, 35.89], [-8.79, -0.44, 35.98], [-2.56, 3.89, 35.13], [-3.69, 9.17, 35.17], [-8.27, -4.74, 52.58], [-9.26, 1.02, 52.58], [-9.18, 4.88, 51.8], [-7.41, 1.4, 51.8], [-8.32, 3.22, 51.81], [-0.38, 0.33, 51.81], [-7.68, 0.91, 50.0], [-6.96, -5.63, 50.01], [-8.94, 3.08, 48.67], [-0.78, 0.82, 48.67], [-7.89, 1.69, 48.26], [-7.61, -6.11, 48.27], [-3.15, 9.47, 47.48], [-7.64, 5.13, 47.47], [-7.41, 2.47, 46.38], [-9.85, 4.04, 46.39], [-2.67, 10.26, 45.59], [-7.74, 4.22, 45.58], [-10.14, 1.48, 45.2], [-6.04, 4.63, 45.2], [-8.45, 3.74, 43.87], [-0.78, -0.01, 43.87], [-7.6, -5.13, 42.54], [-8.5, 0.94, 42.54], [-8.69, 4.53, 42.15], [-6.8, 1.35, 42.15], [-7.14, 3.1, 41.35], [-10.03, 3.38, 41.35], [-8.19, 5.33, 40.27], [-6.91, 0.43, 40.27], [-6.66, 3.88, 39.48], [-10.15, 2.46, 39.47], [-0.29, 0.65, 39.07], [-8.45, 2.91, 39.07], [-2.29, 9.36, 37.75], [-6.88, 4.68, 37.77], [-6.37, 2.3, 36.02], [-8.93, 3.49, 35.93], [-2.21, 9.95, 35.96], [-7.19, 4.19, 35.97], [-9.44, 1.13, 35.23], [-8.48, -4.68, 35.15]], "largest_force_eV_per_A": 0.069}, "notes_on_the_results": {"warnings": ["Spin–orbit coupling may close or invert GeSb₂Te₄'s gap, so its edges may be out by a few tenths of an eV.", "In r²SCAN's narrower gaps the two crystals' bands overlap, so charge that passes between them may make the offsets too small.", "The comparison with measurements had no search of the whole zone, and took every spin–orbit shift from r²SCAN, so it doesn't test how the edges of GeSb₂Te₄ are found here."]}, "run_times": ["structure search with the learned potential PET-MAD and D3 (266 atoms): 583 s on 16 vCPUs (AMD EPYC).", "r²SCAN+rVV10 potentials and edges of a bulk crystal in our DFT code, 2 runs (7 to 14 atoms): 8 to 18 s each on 16 vCPUs (Intel Xeon).", "HSE06 band edges of a bulk crystal in our DFT code, 2 runs (7 to 14 atoms): 19 to 31 s each on 16 vCPUs (AMD EPYC, Intel Xeon).", "r²SCAN+rVV10 relaxation of a slab in our DFT code, 3 runs (98 to 266 atoms): 146 to 3,503 s each on 16 vCPUs (AMD EPYC, Intel Xeon).", "r²SCAN+rVV10 single point of a slab in our DFT code, 3 runs (98 to 266 atoms): 60 to 497 s each on 16 vCPUs (AMD EPYC).", "HSE06 band edges of GeSb₂Te₄, at listed points and over the zone, in our DFT code (7 atoms): 35 s on 16 vCPUs (Intel Xeon).", "HSE06 band edges of GeSb₂Te₄ over the zone, without and with spin–orbit coupling, each started from r²SCAN, in our DFT code (7 atoms): 131 s on 16 vCPUs (Intel Xeon).", "HSE06 band edges of Nb₂O₅, at listed points and over the zone, in our DFT code (14 atoms): 18 s on 16 vCPUs (AMD EPYC)."]}